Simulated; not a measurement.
{"reaction": "SnCl2 + SiH(CH3)3 → SnHCl + SiCl(CH3)3", "what": "Exchange of ligands in the gas: Cl on Sn changes places with H on the Si of SiH(CH3)3.", "about": "One reaction of two uncharged molecules in the gas. The first is a precursor for atomic layer or chemical vapour deposition, a fragment of one or the product of its earlier exchanges, and the other a co-reactant, etchant, by-product or radical that it may meet. Such reactions run where doses overlap, and are only analogues of those on a surface. The reaction was listed by rule, so the same pair may react faster in another way, and its molecules may never have been made. Each is taken as a monomer, though some, such as BH3 and many of Al's, dimerise. Formulas show which atoms are joined, and no multiple bonds.", "method": {"program": "PySCF 2.15.1, in Gaussian basis sets with density fitting. Elements beyond Kr have scalar-relativistic core potentials, and lighter ones no relativity.", "search": "The learned potential OrbMol-v2 searched each molecule's shapes, conformers and spins. It sought the path from random guesses with the bonds half made, and by drawing the free molecules together, and followed each saddle down on both sides. Isomers of one complex are taken to interconvert freely.", "structures": "The lowest few forms of each molecule and the lowest path's saddles were relaxed in ωB97X-D3(BJ), in def2-TZVP with def2-SVP on C and H. So were that path's intermediates, and the reactants' complex and the deepest one where the potential binds them by over 34 kJ/mol, in one whole spin. That functional also gave the harmonic vibrations (by finite differences), the dipoles, the Mayer bond orders and the Hirshfeld charges, whose free atoms are spherical, spin-restricted Hartree–Fock ones.", "energies": "Single points on those structures in def2-TZVPD, with no counterpoise correction. ωB97M-V is the main method, and each molecule has the spin that is lowest in it. Open shells are unrestricted, and so is a singlet saddle, pair's complex or molecule with a partly filled d shell, where ωB97X-D3(BJ) finds that lower. Those states were tested for stability only in that functional, from which the others start. The d⁰ molecules of Cr, Ru and Os were tested too, unless a doubt says otherwise, but are taken as open shells only where all four functionals prefer that by 8 kJ/mol or more, since exact exchange favours it. Other singlet molecules are restricted and untested. r²SCAN has no exact exchange, and usually puts barriers too low. Spin–orbit coupling is left out, but for the levels of free O, OH and halogen atoms, which are from separate first-order PBE0 runs in our DFT code.", "CCSD(T)": "On restricted Hartree–Fock orbitals with a frozen core, in def2-TZVPP, plus MP2's change on going to def2-QZVPP. It isn't extrapolated to a complete basis. Transition metals' outer s and p shells, and the d shells of Ga to Br and In to I, are correlated in these valence bases with no counterpoise correction, which overbinds their saddles and complexes (by up to 26 kJ/mol, or 39%, in a few tests in MP2).", "thermal_terms": "Ideal gases at 1 bar, of rigid rotors with unscaled harmonic vibrations, each in one conformer. The entropy of modes under about 100 cm⁻¹ is damped by Grimme's formula. All the methods share these terms.", "rates": "Transition-state theory from the free reactants over each saddle, with Eckart's tunnelling. That is in series with their meeting, as hard spheres 5 Å across, and with the products' parting, by detailed balance with such a meeting (or for a single product, with its falling apart at kT/h). They're forward rates, in the limit of high pressure, with any complex in a steady state. An error of 10 kJ/mol changes one eightfold at 300 °C. The shared entropies' error can be tenfold too, and isn't in the spread."}, "known_errors": ["Against measurements on small molecules, ωB97M-V missed three of our five marks. Its reaction enthalpies are off by 7 kJ/mol on average (8%) in 27 cases with no transition metal, which passed, and by 20 (24%) in 14 with one, which missed. Its 16 rates of abstraction are off threefold on average, which passed. Its 12 other rates are off twentyfold, and their changes between like cases by 106%, which missed. The worst are its only two of transition metals: Ti(NMe2)4 with NH3 is ten million times too slow, for no known reason, and Fe(CO)4 with H2, which changes spin, 20,000 times too fast. Its 20 activation energies are off by 7 kJ/mol (42%), which missed. In that order CCSD(T), which lacks that Ti case, is off by 6%, 16%, elevenfold, eightfold and 21%. Four more cases have no calculated rate. Nearly all the rates are of silanes and germanes, and none is of Mo, W, Ru, Rh or Ir, nor of an exchange between centres, a silylation, an addition to an oxo or a transfer of O.", "In 47 random cases with a rate, most of them small, a separate search from other random starts gave one over ten times higher in 1 (2%), by 300,000 times, and over ten times lower in 2.", "DFT refines only the potential's lowest saddle for a stage, unless that fails. "], "molecules": {"SnCl2": {"spin": "singlet", "reacting_bonds": ["Sn–Cl 2.35 Å, order 1.01"], "charges_e": ["Sn +0.49"], "dipole_D": 3.31, "symmetry_number": 2}, "SiH(CH3)3": {"spin": "singlet", "reacting_bonds": ["Si–H 1.49 Å, order 0.94"], "charges_e": ["Si +0.36"], "dipole_D": 0.64, "symmetry_number": 3}, "SnHCl": {"spin": "singlet", "reacting_bonds": ["Sn–H 1.77 Å, order 0.96"], "charges_e": ["Sn +0.39"], "dipole_D": 2.78, "symmetry_number": 1}, "SiCl(CH3)3": {"spin": "singlet", "reacting_bonds": ["Si–Cl 2.08 Å, order 1.09"], "charges_e": ["Si +0.39"], "dipole_D": 2.32, "symmetry_number": 3}}, "reaction_enthalpy_at_298_K_kJ_mol": {"ωB97M-V": 30.7, "PW6B95-D3(BJ)": 38.9, "PBE0-D3(BJ)": 35.0, "r²SCAN-D4": 38.2, "CCSD(T)": 35.9, "range": "8.2 kJ/mol, 23% of their mean size", "signs": "agree"}, "of_which_zero_point_kJ_mol": -5.4, "reaction_entropy_at_298_K_J_mol_K": -0.2, "ωB97M-V_reaction_free_energy_at_1_bar_kJ_mol": {"100 °C": 30.7, "200 °C": 30.5, "300 °C": 30.2, "400 °C": 29.9}, "paths": [{"whole_spin": "singlet", "tries": 152, "path": "The lowest found. A lower one may exist.", "stages": [{"saddle_between": "the reactants' complex and the products' complex, by descents on the potential, whose saddle is like this one", "imaginary_mode_cm-1": "212i", "enthalpy_over_the_free_reactants_at_298_K_kJ_mol": {"ωB97M-V": 60.2, "PW6B95-D3(BJ)": 56.8, "PBE0-D3(BJ)": 49.9, "r²SCAN-D4": 51.2, "CCSD(T)": 62.6, "range": "12.7 kJ/mol, 23% of their mean size", "signs": "agree"}, "of_which_zero_point_kJ_mol": 1.6, "entropy_at_298_K_J_mol_K": -170.6, "parting": ["Sn–Cl 2.53 Å, order 0.57", "Si–H 1.78 Å, order 0.39"], "forming": ["Sn–H 1.85 Å, order 0.53", "Si–Cl 2.46 Å, order 0.52"], "other_bonds_between_the_two": ["Sn–Si 3.27 Å, order 0.17"], "charge_on_the_first_reactants_atoms_e": -0.06, "structure_Å": "Sn 0.00 0.00 0.00; Cl -0.55 -1.24 1.96; Cl -2.42 0.30 -0.67; C -1.65 -1.73 -3.32; H -2.29 -2.37 -3.94; H -0.60 -1.98 -3.52; H -1.83 -0.69 -3.62; Si -2.10 -1.98 -1.53; H -0.46 -1.43 -1.08; C -3.97 -2.11 -1.38; H -4.29 -2.12 -0.33; H -4.28 -3.07 -1.84; H -4.49 -1.29 -1.90; C -1.50 -3.57 -0.74; H -0.48 -3.82 -1.07; H -2.18 -4.40 -0.98; H -1.47 -3.46 0.36"}], "lowest_complexes_found": [{"what": "the reactants' complex", "enthalpy_over_the_free_reactants_at_298_K_kJ_mol": {"ωB97M-V": -35.3, "PW6B95-D3(BJ)": -38.6, "PBE0-D3(BJ)": -41.5, "r²SCAN-D4": -39.1, "range": "6.2 kJ/mol, 16% of their mean size", "signs": "agree"}, "entropy_at_298_K_J_mol_K": -145.8, "parting": ["Sn–Cl 2.38 Å, order 0.91", "Si–H 1.53 Å, order 0.73"], "forming": ["Sn–H 2.25 Å, order 0.19", "Si–Cl 3.74 Å, order 0.00"], "charge_on_the_first_reactants_atoms_e": -0.1}]}], "rates": {"°C": [100, 200, 300, 400], "log10_rate_constant_cm3_per_molecule_and_s": {"ωB97M-V": [-23.8, -21.9, -20.7, -19.8], "PW6B95-D3(BJ)": [-23.3, -21.6, -20.4, -19.5], "PBE0-D3(BJ)": [-22.4, -20.8, -19.7, -19.0], "r²SCAN-D4": [-22.6, -21.0, -19.9, -19.1], "CCSD(T)": [-24.2, -22.2, -20.9, -20.0], "range": [1.8, 1.4, 1.2, 1.0]}, "ωB97M-V_log10_chance_per_collision": [-14.3, -12.5, -11.3, -10.4], "ωB97M-V_limited_at_300_°C_by": "a saddle", "ωB97M-V_tunnelling_factor_at_the_highest_saddle": [1.0, 1.0, 1.0, 1.0]}, "run_times": ["search over shapes, conformers and spins, with the learned potential OrbMol-v2, 4 runs (3 to 14 atoms): 10 to 29 s each on 4 vCPUs (AMD EPYC, Intel Xeon).", "ωB97X-D3(BJ) relaxations and vibrations, and single points in four functionals, in PySCF, 3 runs (3 to 14 atoms): 30 to 213 s each on 4 vCPUs (AMD EPYC).", "ωB97X-D3(BJ) relaxations and vibrations, and single points in four functionals, in PySCF (14 atoms): 279 s on 8 vCPUs (Intel Xeon).", "search for a reaction's path, with the learned potential OrbMol-v2, 2 runs (17 atoms): 398 to 616 s each on 16 vCPUs (AMD EPYC).", "ωB97X-D3(BJ) saddle search and vibrations, and single points in four functionals, in PySCF (17 atoms): 1,144 s on 8 vCPUs (AMD EPYC).", "ωB97X-D3(BJ) relaxation of a complex, its vibrations, and single points in four functionals, in PySCF (17 atoms): 1,244 s on 8 vCPUs (AMD EPYC).", "CCSD(T) in a triple-zeta basis, and MP2 in that and a quadruple-zeta one, in PySCF (17 atoms): 2,099 s on 32 vCPUs (AMD EPYC).", "CCSD(T) in a triple-zeta basis, and MP2 in that and a quadruple-zeta one, in PySCF, 2 runs (3 atoms): 46 to 56 s each on 4 vCPUs (AMD EPYC).", "CCSD(T) in a triple-zeta basis, and MP2 in that and a quadruple-zeta one, in PySCF (14 atoms): 525 s on 8 vCPUs (Intel Xeon).", "CCSD(T) in a triple-zeta basis, and MP2 in that and a quadruple-zeta one, in PySCF (14 atoms): 504 s on 16 vCPUs (AMD EPYC)."]}